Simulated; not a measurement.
{"series": "Diffusion of Cu in place of N, with one N vacancy, along grain boundaries of TiN (rock salt)", "what_changes": "the boundary", "about": "These values are gathered from the members' own records, and the series may have further members that aren't given here. A pair of members is compared in the methods that have both. The methods disagree on it if two put it in opposite orders, each by more than any stated margin, and it's otherwise too close to tell if one is within that margin. Signs are counted likewise. A percentage is null where the mean size is within the margin. Agreement between methods doesn't show that they're right.", "quantities": [{"quantity": "migration barrier in the easiest direction, in eV", "methods_and_checks": ["r²SCAN forms and saddles in the DFT code, from a learned potential's search, with the other methods as single points on those structures, scaled to their own lattices. They're at 0 K, with one defect in a small periodic cell. Each migration barrier counts from the lowest state in its own cell, so a boundary that binds the mover can have a higher one than the crystal and still carry more. A migration barrier leaves out the cost of forming the defect. No antisites were sought. Too few measurements could be compared to pass or fail our migration barriers in conducting compounds. The mean error of r²SCAN was 1.56 eV for 3 loosely measured activation energies of guests in films of TiN (205% of their size, with all of ours too high). Such measurements disagree widely, and a film may have open gaps between its grains."], "members": [{"member": "Σ5 (310)[001] symmetric tilt boundary", "note": "For Cu in place of N, with one N vacancy, at the boundary: at its highest point along [1-30] the two sides have sheared by 0.4 Å, which one defect couldn't do to a wide boundary, so that barrier may depend on the cell's width.", "r²SCAN": 3.57, "PBEsol": 3.61, "RPBE": 3.33}, {"member": "Σ13 (510)[001] symmetric tilt boundary", "r²SCAN": 2.54, "PBEsol": 2.53, "RPBE": 2.37}, {"member": "Σ3 (112)[1-10] symmetric tilt boundary", "r²SCAN": 2.68, "PBEsol": 2.58, "RPBE": 2.42}], "agreement": {"margin": 0.05, "all methods": {"on_each_member's_sign": {"agree": 3, "disagree": 0}, "on_each_pair's_order": {"agree": 2, "disagree": 0, "too_close_to_tell": 1}}, "PBEsol against r²SCAN": {"on_each_member's_sign": {"agree": 3, "disagree": 0}, "on_each_pair's_order": {"agree": 2, "disagree": 0, "too_close_to_tell": 1}, "mean_difference": -0.0233, "mean_absolute_difference_as_percent_of_the_mean_size": 1.7, "mean_absolute_difference_in_changes_between_members_as_percent_of_their_mean_size": 13.6}, "RPBE against r²SCAN": {"on_each_member's_sign": {"agree": 3, "disagree": 0}, "on_each_pair's_order": {"agree": 2, "disagree": 0, "too_close_to_tell": 1}, "mean_difference": -0.223, "mean_absolute_difference_as_percent_of_the_mean_size": 7.6, "mean_absolute_difference_in_changes_between_members_as_percent_of_their_mean_size": 8.7}}}, {"quantity": "segregation energy of the lowest state, in eV (negative where it's bound)", "methods_and_checks": ["r²SCAN forms and saddles in the DFT code, from a learned potential's search, with the other methods as single points on those structures, scaled to their own lattices. They're at 0 K, with one defect in a small periodic cell. Each migration barrier counts from the lowest state in its own cell, so a boundary that binds the mover can have a higher one than the crystal and still carry more. A migration barrier leaves out the cost of forming the defect. No antisites were sought. Too few measurements could be compared to pass or fail our migration barriers in conducting compounds. The mean error of r²SCAN was 1.56 eV for 3 loosely measured activation energies of guests in films of TiN (205% of their size, with all of ours too high). Such measurements disagree widely, and a film may have open gaps between its grains."], "members": [{"member": "Σ5 (310)[001] symmetric tilt boundary", "note": "For Cu in place of N, with one N vacancy, at the boundary: at its highest point along [1-30] the two sides have sheared by 0.4 Å, which one defect couldn't do to a wide boundary, so that barrier may depend on the cell's width.", "r²SCAN": -4.41, "PBEsol": -4.42, "RPBE": -4.1}, {"member": "Σ13 (510)[001] symmetric tilt boundary", "r²SCAN": -4.23, "PBEsol": -4.04, "RPBE": -3.7}, {"member": "Σ3 (112)[1-10] symmetric tilt boundary", "r²SCAN": -4.14, "PBEsol": -3.97, "RPBE": -3.78}], "agreement": {"margin": 0.05, "all methods": {"on_each_member's_sign": {"agree": 3, "disagree": 0}, "on_each_pair's_order": {"agree": 2, "disagree": 1}}, "PBEsol against r²SCAN": {"on_each_member's_sign": {"agree": 3, "disagree": 0}, "on_each_pair's_order": {"agree": 3, "disagree": 0}, "mean_difference": 0.117, "mean_absolute_difference_as_percent_of_the_mean_size": 2.9, "mean_absolute_difference_in_changes_between_members_as_percent_of_their_mean_size": 74.1}, "RPBE against r²SCAN": {"on_each_member's_sign": {"agree": 3, "disagree": 0}, "on_each_pair's_order": {"agree": 2, "disagree": 1}, "mean_difference": 0.4, "mean_absolute_difference_as_percent_of_the_mean_size": 9.4, "mean_absolute_difference_in_changes_between_members_as_percent_of_their_mean_size": 81.5}}}, {"quantity": "migration barrier in the easiest direction less the perfect crystal's, in eV", "methods_and_checks": ["r²SCAN forms and saddles in the DFT code, from a learned potential's search, with the other methods as single points on those structures, scaled to their own lattices. They're at 0 K, with one defect in a small periodic cell. Each migration barrier counts from the lowest state in its own cell, so a boundary that binds the mover can have a higher one than the crystal and still carry more. A migration barrier leaves out the cost of forming the defect. No antisites were sought. Too few measurements could be compared to pass or fail our migration barriers in conducting compounds. The mean error of r²SCAN was 1.56 eV for 3 loosely measured activation energies of guests in films of TiN (205% of their size, with all of ours too high). Such measurements disagree widely, and a film may have open gaps between its grains."], "members": [{"member": "Σ5 (310)[001] symmetric tilt boundary", "note": "For Cu in place of N, with one N vacancy, at the boundary: at its highest point along [1-30] the two sides have sheared by 0.4 Å, which one defect couldn't do to a wide boundary, so that barrier may depend on the cell's width.", "r²SCAN": 0.66, "PBEsol": 0.77, "RPBE": 0.77}, {"member": "Σ13 (510)[001] symmetric tilt boundary", "r²SCAN": -0.38, "PBEsol": -0.3, "RPBE": -0.2}, {"member": "Σ3 (112)[1-10] symmetric tilt boundary", "r²SCAN": -0.24, "PBEsol": -0.25, "RPBE": -0.14}], "agreement": {"margin": 0.05, "all methods": {"on_each_member's_sign": {"agree": 3, "disagree": 0}, "on_each_pair's_order": {"agree": 2, "disagree": 0, "too_close_to_tell": 1}}, "PBEsol against r²SCAN": {"on_each_member's_sign": {"agree": 3, "disagree": 0}, "on_each_pair's_order": {"agree": 2, "disagree": 0, "too_close_to_tell": 1}, "mean_difference": 0.06, "mean_absolute_difference_as_percent_of_the_mean_size": 15.6, "mean_absolute_difference_in_changes_between_members_as_percent_of_their_mean_size": 11.5}, "RPBE against r²SCAN": {"on_each_member's_sign": {"agree": 3, "disagree": 0}, "on_each_pair's_order": {"agree": 3, "disagree": 0}, "mean_difference": 0.13, "mean_absolute_difference_as_percent_of_the_mean_size": 30.5, "mean_absolute_difference_in_changes_between_members_as_percent_of_their_mean_size": 7.7}}}, {"quantity": "activation energy of that mover's dilute flux in the easiest direction less the perfect crystal's, in eV (with the segregation energy counted)", "methods_and_checks": ["r²SCAN forms and saddles in the DFT code, from a learned potential's search, with the other methods as single points on those structures, scaled to their own lattices. They're at 0 K, with one defect in a small periodic cell. Each migration barrier counts from the lowest state in its own cell, so a boundary that binds the mover can have a higher one than the crystal and still carry more. A migration barrier leaves out the cost of forming the defect. No antisites were sought. Too few measurements could be compared to pass or fail our migration barriers in conducting compounds. The mean error of r²SCAN was 1.56 eV for 3 loosely measured activation energies of guests in films of TiN (205% of their size, with all of ours too high). Such measurements disagree widely, and a film may have open gaps between its grains."], "members": [{"member": "Σ5 (310)[001] symmetric tilt boundary", "note": "For Cu in place of N, with one N vacancy, at the boundary: at its highest point along [1-30] the two sides have sheared by 0.4 Å, which one defect couldn't do to a wide boundary, so that barrier may depend on the cell's width.", "r²SCAN": -3.75, "PBEsol": -3.65, "RPBE": -3.34}, {"member": "Σ13 (510)[001] symmetric tilt boundary", "r²SCAN": -4.61, "PBEsol": -4.35, "RPBE": -3.9}, {"member": "Σ3 (112)[1-10] symmetric tilt boundary", "r²SCAN": -4.37, "PBEsol": -4.22, "RPBE": -3.92}], "agreement": {"margin": 0.05, "all methods": {"on_each_member's_sign": {"agree": 3, "disagree": 0}, "on_each_pair's_order": {"agree": 2, "disagree": 0, "too_close_to_tell": 1}}, "PBEsol against r²SCAN": {"on_each_member's_sign": {"agree": 3, "disagree": 0}, "on_each_pair's_order": {"agree": 3, "disagree": 0}, "mean_difference": 0.17, "mean_absolute_difference_as_percent_of_the_mean_size": 4.0, "mean_absolute_difference_in_changes_between_members_as_percent_of_their_mean_size": 18.6}, "RPBE against r²SCAN": {"on_each_member's_sign": {"agree": 3, "disagree": 0}, "on_each_pair's_order": {"agree": 2, "disagree": 0, "too_close_to_tell": 1}, "mean_difference": 0.523, "mean_absolute_difference_as_percent_of_the_mean_size": 12.3, "mean_absolute_difference_in_changes_between_members_as_percent_of_their_mean_size": 34.9}}}]}